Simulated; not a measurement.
{"material": "F-43m GaAs(110) on R3m BaTiO₃(11-20)", "family": "junctions of semiconductors and insulators", "design": {"substrate": "BaTiO3 R3m", "film": "GaAs", "fit": 1}, "method": "One abrupt interface between two stoichiometric slabs in vacuum, at 0 K, with the film strained to the substrate. Indices are on the axes of each space group's standard setting. Each crystal was relaxed beforehand in r²SCAN+rVV10 in VASP. The learned potential PET-MAD ranked its faces and endings, and with D3 chose the arrangement, and but for magnetic metals and some other magnets set the film's thinning and inner displacements and each slab's far face, which DFT holds as they are. r²SCAN+rVV10 in our DFT code (PAW, 480 eV, dipole correction) relaxed up to 6 Å on each side of the interface, and the same atoms of each slab alone, for up to three pairs of endings. The values are those of the pair with the highest work of separation less the cost of its two cuts, which is the potential's less what the bare slabs gain in DFT. Band edges are those of the unstrained bulk crystals in HSE06, plus any spin–orbit shift from r²SCAN in VASP, lined up by the atoms' potentials in each slab's middle, and followed to the interface along any field there.", "check_against_measurements": {"summary": "The valence offsets were compared with published measurements on 103 pairs, whatever face was measured, and the conduction offsets on 40, many of them derived from measured gaps. They were 0.91 and 0.93 eV off (root mean square). Half of the valence offsets were within 0.38 eV, but 19 missed by over 1 eV, and the worst by 3.9 eV. Sorted afterwards, those with a face that is said to be made neutral by a partly filled plane, or with a warning of a field, did no better than predicting no change, and those with a gap of over 6 eV were about 1.2 eV off. The work and the dipole are unchecked. About a fifth of the library was added after this comparison: most of its magnets, ordered alloys and semimetals, every crystal of over 24 atoms, and those with Pr, Nd or a noble gas.", "properties": {"valence offset": {"bar": "missed, with a mean error in a change of 0.92 eV, against a bar of 0.35 and 1.76 for predicting no change", "least_change_taken_as_resolved": "0.95 eV"}, "conduction offset": {"bar": "missed, with a mean error in a change of 0.70 eV, against a bar of 0.35 and 1.42 for predicting no change", "least_change_taken_as_resolved": "0.95 eV"}}}, "known_limit": "Our DFT code often warns that a k-mesh, which is shifted off Γ, lacks the crystal's symmetry. For 107 bulk crystals with that warning, the HSE06 gaps were within 0.1 eV of VASP's. Its effect on the slabs is untested.", "warnings": ["Nothing tests how far the two crystals would react in time, or whether this interface could be grown. Other faces, endings or oxygen contents can give very different values."], "caution": "Some of these results are doubtful; see the notes after them.", "substrate": {"formula": "BaTiO3", "space_group": "R3m", "lattice_lengths_A": [5.654, 5.654, 6.944], "face": "(11-20)", "cells_in_the_ending": 1, "outer_planes_before_relaxing": "O, BaTiO at 1.4 Å, O₂ at 2.8 Å (the cut goes through a plane of O₂, and leaves it partly filled, with O)", "on_the_relaxed_bare_face": "each element's outermost atom lies at a depth of 0.0 Å for O, 1.0 Å for Ba and 1.2 Å for Ti", "hse06_gap_eV": 3.67, "r2scan_rvv10_gap_without_spin_orbit_coupling_eV": 2.6, "spin_orbit_coupling_included": true, "bare_ionisation_energy_eV": 7.02, "bare_electron_affinity_eV": 3.35}, "film": {"formula": "GaAs", "space_group": "F-43m", "lattice_lengths_A": [5.65, 5.65, 5.65], "face": "(110)", "cells_in_the_ending": 1, "outer_planes_before_relaxing": "GaAs, GaAs at 2.0 Å", "on_the_relaxed_bare_face": "each element's outermost atom lies at a depth of 0.0 Å for As and 0.7 Å for Ga", "note": "The lattice lengths are the unstrained crystal's, and the bare levels the strained film's.", "hse06_gap_eV": 1.31, "r2scan_rvv10_gap_without_spin_orbit_coupling_eV": 1.02, "spin_orbit_coupling_included": true, "bare_ionisation_energy_eV": 5.17, "bare_electron_affinity_eV": 3.86}, "fit": "1 cell of GaAs(110) on 1 of BaTiO₃(11-20), with [1-10] along [1-10-1], in 22.7 Å² and 59 atoms; the film is strained by +0.4% and +0.1% in the plane and +0.0% along its normal", "values": {"valence_offset_eV": 3.55, "conduction_offset_eV": 1.19, "work_of_separation_J_per_m2": 1.15, "shortest_distance_across_A": 1.97, "interface_dipole_eV": 1.7, "alignment": "staggered (type II), with the lower conduction edge in BaTiO₃ and the higher valence edge in GaAs"}, "standard_errors": {"valence_offset_eV": 0.2, "conduction_offset_eV": 0.2, "interface_dipole_eV": 0.2}, "definitions": {"valence_offset_eV": "The film's valence edge less the substrate's.", "conduction_offset_eV": "The film's conduction edge less the substrate's.", "work_of_separation_J_per_m2": "The energy to part the interface into two relaxed slabs, with the film still strained.", "shortest_distance_across_A": "The shortest distance between an atom of the substrate and one of the film.", "interface_dipole_eV": "How far joining raises the film's levels against the substrate's, from where a common vacuum level puts them.", "standard_errors": "Rough allowances for tied endings, a field in a slab, charge in r²SCAN's bands or a semimetal's gap on the k-mesh. They aren't statistical, and leave out the method's own error."}, "search": ["the learned potential PET-MAD, with D3's dispersion, relaxed 32 placings, and has a work of separation of 1.22 J/m² for this one", "BaTiO₃ ends, before relaxing and in one cell of its face, in O, BaTiO at 1.4 Å, O₂ at 2.8 Å (the cut goes through a plane of O₂, and leaves it partly filled, with O)", "GaAs ends, before relaxing and in one cell of its face, in GaAs, GaAs at 2.0 Å"], "other_endings": [], "bonding": "shortest distance across 1.97 Å (Ga–O, the film's atom first); contacts within 1.17 times their covalent radii and 0.7 Å of both atoms' shortest: Ga–O 4.4 per nm² at 1.97 Å, As–Ba 4.4 per nm² at 3.26 Å", "structure": {"cell_A": [[4.002, 0.0, 0.0], [0.015, 5.664, 0.0], [0.0, 0.0, 57.6]], "symbols": "O Ba Ti O O O Ba Ti O O O Ba Ti O O O Ba Ti O O O Ba Ti O O O Ba Ti O O O Ba Ti O O Ga As Ga As Ga As Ga As Ga As Ga As Ga As Ga As Ga As Ga As Ga As Ga As", "substrate_atoms": 35, "positions_from_the_learned_potential_A": [[1.98, 4.23, 7.15], [4.0, 5.64, 8.18], [2.0, 3.03, 8.41], [3.96, 2.67, 8.33], [1.97, 4.16, 9.82], [1.96, 1.24, 9.67], [4.01, 2.82, 11.18], [2.06, 0.08, 11.13], [3.94, 5.61, 11.13], [1.96, 1.34, 12.55], [1.97, 4.17, 12.58], [4.01, 5.66, 13.98], [2.05, 2.89, 13.98], [3.94, 2.77, 13.98], [1.97, 4.17, 15.37], [1.96, 1.34, 15.41], [4.01, 2.83, 16.8], [2.04, 0.05, 16.8], [3.95, 5.6, 16.8], [1.96, 1.34, 18.2], [1.97, 4.17, 18.24], [4.01, 5.66, 19.63], [2.05, 2.89, 19.63], [3.94, 2.77, 19.63], [1.97, 4.16, 21.05], [1.97, 1.33, 21.14], [0.01, 2.79, 22.41], [2.06, 0.03, 22.48], [3.93, 5.58, 22.5], [1.93, 1.19, 24.01], [1.96, 4.12, 23.85], [4.01, 5.51, 25.49], [2.07, 2.86, 25.12], [3.92, 2.66, 25.15], [1.94, 3.95, 26.61], [3.95, 0.02, 49.78], [1.96, 4.49, 50.45], [1.94, 3.27, 48.3], [3.94, 1.85, 48.2], [3.94, 0.41, 46.2], [1.95, 4.65, 46.23], [1.95, 3.26, 44.22], [3.95, 1.84, 44.22], [3.94, 0.42, 42.22], [1.95, 4.67, 42.22], [1.95, 3.26, 40.23], [3.95, 1.84, 40.23], [3.94, 0.42, 38.23], [1.95, 4.67, 38.23], [1.95, 3.26, 36.23], [3.95, 1.84, 36.23], [3.94, 0.42, 34.24], [1.95, 4.67, 34.24], [1.95, 3.26, 32.22], [3.94, 1.84, 32.26], [3.94, 0.44, 30.24], [1.95, 4.69, 30.25], [1.94, 3.11, 28.36], [3.94, 1.71, 28.21]], "relaxed_positions_A": [[1.98, 4.23, 7.15], [4.0, 5.64, 8.18], [2.0, 3.03, 8.41], [3.96, 2.67, 8.33], [1.97, 4.16, 9.82], [1.96, 1.24, 9.67], [4.01, 2.82, 11.18], [2.06, 0.08, 11.13], [3.94, 5.61, 11.13], [1.96, 1.34, 12.55], [1.97, 4.17, 12.58], [4.01, 5.66, 13.98], [2.05, 2.89, 13.98], [3.94, 2.77, 13.98], [1.97, 4.17, 15.37], [1.96, 1.34, 15.41], [4.01, 2.83, 16.8], [2.04, 0.05, 16.8], [3.95, 5.6, 16.8], [1.96, 1.34, 18.2], [1.97, 4.17, 18.24], [4.01, 5.66, 19.63], [2.05, 2.89, 19.63], [3.94, 2.77, 19.63], [1.97, 4.17, 21.02], [1.96, 1.34, 21.11], [0.01, 2.8, 22.42], [2.06, 0.04, 22.49], [3.93, 5.59, 22.48], [1.94, 1.2, 23.99], [1.96, 4.13, 23.83], [4.01, 5.53, 25.5], [2.07, 2.88, 25.13], [3.92, 2.69, 25.11], [1.95, 3.99, 26.59], [3.93, -0.0, 49.77], [1.95, 4.47, 50.44], [1.93, 3.25, 48.29], [3.93, 1.83, 48.19], [3.93, 0.38, 46.19], [1.94, 4.62, 46.23], [1.94, 3.23, 44.21], [3.94, 1.82, 44.21], [3.93, 0.4, 42.22], [1.94, 4.65, 42.22], [1.94, 3.23, 40.22], [3.94, 1.82, 40.22], [3.93, 0.4, 38.22], [1.94, 4.65, 38.22], [1.94, 3.23, 36.22], [3.94, 1.82, 36.22], [3.93, 0.4, 34.23], [1.94, 4.65, 34.23], [1.94, 3.23, 32.22], [3.94, 1.82, 32.24], [3.93, 0.42, 30.23], [1.94, 4.67, 30.23], [1.93, 3.11, 28.35], [3.93, 1.71, 28.18]], "largest_force_eV_per_A": 0.021}, "notes_on_the_results": {"warnings": ["BaTiO₃'s bare levels, and so the dipole, are those of its partly filled plane, and may be far from a real surface's. So may the line-up, where the crystals hardly bond.", "In r²SCAN's narrower gaps the two crystals' bands overlap, so charge that passes between them may make the offsets too small."]}, "run_times": ["structure search with the learned potential PET-MAD and D3 (59 atoms): 182 s on 16 vCPUs (AMD EPYC).", "r²SCAN+rVV10 potentials and edges of a bulk crystal in our DFT code, 2 runs (2 to 5 atoms): 8 to 9 s each on 16 vCPUs (Intel Xeon).", "HSE06 band edges of a bulk crystal in our DFT code, 2 runs (2 to 5 atoms): 6 to 11 s each on 16 vCPUs (AMD EPYC, Intel Xeon).", "r²SCAN+rVV10 relaxation of a slab in our DFT code, 3 runs (24 to 59 atoms): 17 to 132 s each on 16 vCPUs (AMD EPYC).", "r²SCAN+rVV10 single point of a slab in our DFT code, 3 runs (24 to 59 atoms): 20 to 85 s each on 16 vCPUs (AMD EPYC)."]}